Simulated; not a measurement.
{"material": "F-43m InAs(110) on Fd-3m CoCr₂O₄(110)", "family": "junctions of semiconductors and insulators", "design": {"substrate": "CoCr2O4", "film": "InAs", "fit": 1}, "method": "One abrupt interface between two stoichiometric slabs in vacuum, at 0 K, with the film strained to the substrate. Indices are on the axes of each space group's standard setting. Each crystal was relaxed beforehand in r²SCAN+rVV10 in VASP. The learned potential PET-MAD ranked its faces and endings, and with D3 chose the arrangement, and but for magnetic metals and some other magnets set the film's thinning and inner displacements and each slab's far face, which DFT holds as they are. r²SCAN+rVV10 in our DFT code (PAW, 480 eV, dipole correction) relaxed up to 6 Å on each side of the interface, and the same atoms of each slab alone, for up to three pairs of endings. The values are those of the pair with the highest work of separation less the cost of its two cuts, which is the potential's less what the bare slabs gain in DFT. Band edges are those of the unstrained bulk crystals in HSE06, plus any spin–orbit shift from r²SCAN in VASP, lined up by the atoms' potentials in each slab's middle, and followed to the interface along any field there.", "check_against_measurements": {"summary": "The valence offsets were compared with published measurements on 103 pairs, whatever face was measured, and the conduction offsets on 40, many of them derived from measured gaps. They were 0.91 and 0.93 eV off (root mean square). Half of the valence offsets were within 0.38 eV, but 19 missed by over 1 eV, and the worst by 3.9 eV. Sorted afterwards, those with a face that is said to be made neutral by a partly filled plane, or with a warning of a field, did no better than predicting no change, and those with a gap of over 6 eV were about 1.2 eV off. The work and the dipole are unchecked. About a fifth of the library was added after this comparison: most of its magnets, ordered alloys and semimetals, every crystal of over 24 atoms, and those with Pr, Nd or a noble gas.", "properties": {"valence offset": {"bar": "missed, with a mean error in a change of 0.92 eV, against a bar of 0.35 and 1.76 for predicting no change", "least_change_taken_as_resolved": "0.95 eV"}, "conduction offset": {"bar": "missed, with a mean error in a change of 0.70 eV, against a bar of 0.35 and 1.42 for predicting no change", "least_change_taken_as_resolved": "0.95 eV"}}}, "known_limit": "Our DFT code often warns that a k-mesh, which is shifted off Γ, lacks the crystal's symmetry. For 107 bulk crystals with that warning, the HSE06 gaps were within 0.1 eV of VASP's. Its effect on the slabs is untested.", "warnings": ["HSE06 can miss a magnet's gap by over 1 eV. It makes those of iron(III)'s and chromium(III)'s oxides too wide, and those of manganese(II)'s compounds too narrow.", "Nothing tests how far the two crystals would react in time, or whether this interface could be grown. Other faces, endings or oxygen contents can give very different values."], "caution": "Some of these results are doubtful; see the notes after them.", "substrate": {"formula": "CoCr2O4", "space_group": "Fd-3m", "lattice_lengths_A": [8.302, 8.302, 8.302], "face": "(110)", "cells_in_the_ending": 1, "outer_planes_before_relaxing": "CrO₂, Co₂Cr₂O₄ at 1.6 Å, Cr₂O₄ at 3.1 Å (the cut goes through a plane of Cr₂O₄, and leaves it partly filled, with CrO₂)", "on_the_relaxed_bare_face": "each element's outermost atom lies at a depth of 0.0 Å for O, 0.2 Å for Cr and 1.4 Å for Co", "hse06_gap_eV": 3.85, "r2scan_rvv10_gap_without_spin_orbit_coupling_eV": 1.65, "spin_orbit_coupling_included": false, "bare_ionisation_energy_eV": 6.66, "bare_electron_affinity_eV": 2.81}, "film": {"formula": "InAs", "space_group": "F-43m", "lattice_lengths_A": [6.088, 6.088, 6.088], "face": "(110)", "cells_in_the_ending": 1, "outer_planes_before_relaxing": "InAs, InAs at 2.2 Å", "on_the_relaxed_bare_face": "each element's outermost atom lies at a depth of 0.0 Å for As and 0.8 Å for In", "note": "The lattice lengths are the unstrained crystal's, and the bare levels the strained film's.", "hse06_gap_eV": 0.29, "r2scan_rvv10_gap_without_spin_orbit_coupling_eV": 0.12, "spin_orbit_coupling_included": true, "bare_ionisation_energy_eV": 5.04, "bare_electron_affinity_eV": 4.75}, "fit": "2 cells of InAs(110) on 1 of CoCr₂O₄(110), with [001] along [1-10], in 48.7 Å² and 142 atoms; the film is strained by −3.6% and −3.6% in the plane and +3.0% along its normal", "values": {"valence_offset_eV": 1.5, "conduction_offset_eV": -2.06, "work_of_separation_J_per_m2": 1.26, "shortest_distance_across_A": 2.14, "interface_dipole_eV": -0.12, "alignment": "straddling (type I), with the lower conduction edge in InAs and the higher valence edge in InAs"}, "standard_errors": {}, "definitions": {"valence_offset_eV": "The film's valence edge less the substrate's.", "conduction_offset_eV": "The film's conduction edge less the substrate's.", "work_of_separation_J_per_m2": "The energy to part the interface into two relaxed slabs, with the film still strained.", "shortest_distance_across_A": "The shortest distance between an atom of the substrate and one of the film.", "interface_dipole_eV": "How far joining raises the film's levels against the substrate's, from where a common vacuum level puts them."}, "search": ["the learned potential PET-MAD, with D3's dispersion, relaxed 32 placings, and has a work of separation of 1.06 J/m² for this one", "CoCr₂O₄ ends, before relaxing and in one cell of its face, in CrO₂, Co₂Cr₂O₄ at 1.6 Å, Cr₂O₄ at 3.1 Å (the cut goes through a plane of Cr₂O₄, and leaves it partly filled, with CrO₂)", "InAs ends, before relaxing and in one cell of its face, in InAs, InAs at 2.2 Å", "the potential has no spin, and was given Zn in place of Co and Ga in place of Cr"], "other_endings": [], "bonding": "shortest distance across 2.14 Å (In–O, the film's atom first); contacts within 1.17 times their covalent radii and 0.7 Å of both atoms' shortest: In–O 4.1 per nm² at 2.14–2.24 Å, As–Co 2.1 per nm² at 2.68 Å, As–Cr 2.1 per nm² at 2.92 Å", "magnetism": ["bulk CoCr₂O₄ is ferrimagnetic, with 2.6 µB on Co (opposed) and 2.8 µB on Cr and 3.0 µB for each formula unit, which came lowest from 7 collinear starts in VASP's r²SCAN before it was relaxed, by 5 meV for each magnetic atom; longer and non-collinear orders weren't tried, and the real crystal's may differ", "in our DFT code's spheres, which differ from VASP's, its magnetic atoms nearest the interface have 2.3 µB on Cr, against 2.1 µB on Cr at the bare face; inside the slab they have 2.4 µB on Cr and 2.4 µB on Co", "with spins started as in the bulk, the joined cell has 42.0 µB, and its parts 42.0"], "moments_of_the_structures_atoms_bohr_magnetons": [-0.11, 2.1, 0.07, -2.38, -2.25, 2.28, 2.28, -0.05, -0.04, -0.05, -0.04, -0.06, -0.01, 2.32, 2.37, -0.01, -0.05, -2.36, -2.37, 2.38, 2.38, -0.04, -0.03, -0.04, -0.03, -0.03, -0.03, 2.41, 2.4, -0.03, -0.03, -2.38, -2.38, 2.41, 2.41, -0.03, -0.03, -0.03, -0.03, -0.03, -0.03, 2.41, 2.41, -0.03, -0.03, -2.38, -2.38, 2.41, 2.41, -0.03, -0.03, -0.03, -0.03, -0.03, -0.03, 2.41, 2.41, -0.03, -0.03, -2.38, -2.38, 2.41, 2.41, -0.03, -0.03, -0.03, -0.03, -0.03, -0.03, 2.4, 2.4, -0.04, -0.03, -2.38, -2.39, 2.4, 2.4, -0.04, -0.03, -0.04, -0.03, -0.04, -0.02, 2.37, 2.29, -0.02, -0.07, -2.36, -2.34, 2.33, 2.32, -0.06, -0.05, -0.06, -0.05, 0.04, 2.31, -0.06, 0.0, -0.0, -0.0, -0.0, 0.0, -0.0, -0.0, -0.0, -0.0, -0.0, -0.0, -0.0, 0.0, -0.0, -0.0, -0.0, 0.0, -0.0, -0.01, -0.0, 0.0, -0.03, -0.0, 0.0, 0.0, -0.0, -0.0, 0.0, 0.0, -0.0, 0.0, 0.0, 0.0, -0.0, -0.0, -0.0, 0.0, -0.0, 0.0, -0.0, 0.0, -0.0, 0.0, -0.01], "structure": {"cell_A": [[5.871, 0.0, 0.0], [0.0, 8.302, 0.0], [0.0, 0.0, 60.48]], "symbols": "O Cr O Co Co Cr Cr O O O O O O Cr Cr O O Co Co Cr Cr O O O O O O Cr Cr O O Co Co Cr Cr O O O O O O Cr Cr O O Co Co Cr Cr O O O O O O Cr Cr O O Co Co Cr Cr O O O O O O Cr Cr O O Co Co Cr Cr O O O O O O Cr Cr O O Co Co Cr Cr O O O O O Cr O In As In As In As In As In As In As In As In As In As In As In As In As In As In As In As In As In As In As In As In As In As In As", "substrate_atoms": 98, "positions_from_the_learned_potential_A": [[2.95, 0.71, 7.9], [2.94, 7.32, 8.33], [2.94, 5.43, 8.29], [2.94, 2.01, 9.3], [5.87, 8.1, 9.91], [1.6, 5.07, 9.69], [4.27, 5.06, 9.7], [4.33, 7.07, 9.66], [4.45, 3.24, 9.62], [1.55, 7.08, 9.66], [1.42, 3.24, 9.62], [2.93, 5.31, 11.06], [0.0, 5.11, 10.8], [0.0, 3.06, 10.88], [2.93, 7.27, 11.15], [2.94, 0.91, 11.18], [0.0, 1.13, 11.2], [5.87, 6.18, 12.51], [2.94, 4.06, 12.59], [4.39, 1.07, 12.54], [1.48, 1.07, 12.54], [1.31, 3.02, 12.52], [1.57, 7.36, 12.55], [4.56, 3.02, 12.52], [4.3, 7.36, 12.55], [0.0, 1.13, 13.87], [2.94, 0.95, 13.87], [2.94, 7.26, 14.0], [0.0, 3.11, 14.0], [0.0, 5.1, 14.13], [2.94, 5.28, 14.13], [2.94, 2.08, 15.47], [0.0, 0.0, 15.47], [1.47, 5.19, 15.47], [4.4, 5.19, 15.47], [4.27, 7.17, 15.47], [4.53, 3.2, 15.47], [1.6, 7.17, 15.47], [1.34, 3.2, 15.47], [2.94, 5.28, 16.81], [0.0, 5.1, 16.81], [0.0, 3.11, 16.94], [2.94, 7.26, 16.94], [2.94, 0.95, 17.06], [0.0, 1.13, 17.06], [0.0, 6.23, 18.4], [2.94, 4.15, 18.4], [4.4, 1.04, 18.4], [1.47, 1.04, 18.4], [1.34, 3.02, 18.4], [1.6, 7.36, 18.4], [4.53, 3.02, 18.4], [4.27, 7.36, 18.4], [0.0, 1.13, 19.74], [2.94, 0.95, 19.74], [2.94, 7.26, 19.87], [0.0, 3.11, 19.87], [0.0, 5.1, 20.0], [2.94, 5.28, 20.0], [2.94, 2.08, 21.34], [0.0, 0.0, 21.34], [1.47, 5.19, 21.34], [4.4, 5.19, 21.34], [4.27, 7.17, 21.34], [4.53, 3.2, 21.34], [1.6, 7.17, 21.34], [1.34, 3.2, 21.34], [2.94, 5.28, 22.68], [0.0, 5.1, 22.68], [0.0, 3.11, 22.81], [2.94, 7.26, 22.81], [2.94, 0.95, 22.94], [0.0, 1.13, 22.94], [0.0, 6.21, 24.26], [2.94, 4.06, 24.2], [4.41, 1.05, 24.27], [1.47, 1.06, 24.26], [1.3, 3.01, 24.3], [1.58, 7.37, 24.26], [4.57, 3.0, 24.31], [4.29, 7.37, 24.25], [0.01, 1.1, 25.7], [2.93, 0.93, 25.61], [2.94, 7.28, 25.64], [0.0, 3.05, 25.88], [0.01, 5.16, 25.98], [2.93, 5.31, 25.75], [2.93, 2.1, 27.23], [0.03, 8.2, 27.22], [1.58, 5.11, 27.09], [4.32, 5.12, 27.06], [4.29, 7.13, 27.09], [4.46, 3.28, 27.16], [1.61, 7.09, 27.15], [1.42, 3.29, 27.15], [3.01, 5.46, 28.58], [2.98, 7.4, 28.46], [2.91, 0.88, 28.78], [4.48, 5.53, 51.82], [5.81, 7.6, 52.58], [1.08, 7.6, 50.17], [2.63, 5.53, 50.03], [4.06, 5.52, 47.83], [5.6, 7.6, 47.89], [1.1, 7.6, 45.65], [2.63, 5.52, 45.65], [4.03, 1.37, 43.43], [5.57, 7.6, 43.43], [1.1, 7.6, 41.22], [2.63, 1.37, 41.22], [4.03, 5.52, 39.0], [5.57, 7.6, 39.0], [1.1, 7.6, 36.79], [2.63, 5.52, 36.79], [4.04, 5.54, 34.59], [5.62, 7.6, 34.53], [1.08, 7.64, 32.22], [2.58, 5.53, 32.43], [4.28, 5.32, 30.49], [5.66, 7.55, 29.92], [4.48, 1.37, 51.82], [5.81, 3.45, 52.58], [1.08, 3.45, 50.17], [2.63, 1.38, 50.03], [4.06, 1.37, 47.83], [5.6, 3.45, 47.89], [1.1, 3.44, 45.65], [2.63, 1.37, 45.65], [4.03, 5.52, 43.43], [5.57, 3.44, 43.43], [1.1, 3.44, 41.22], [2.63, 5.52, 41.22], [4.03, 1.37, 39.0], [5.57, 3.44, 39.0], [1.1, 3.44, 36.79], [2.63, 1.37, 36.79], [4.04, 1.35, 34.59], [5.56, 3.44, 34.6], [1.03, 3.44, 32.34], [2.63, 1.4, 32.41], [4.25, 1.43, 30.36], [0.01, 3.4, 29.95]], "relaxed_positions_A": [[2.95, 0.71, 7.9], [2.94, 7.32, 8.33], [2.94, 5.43, 8.29], [2.94, 2.01, 9.3], [5.87, 8.1, 9.91], [1.6, 5.07, 9.69], [4.27, 5.06, 9.7], [4.33, 7.07, 9.66], [4.45, 3.24, 9.62], [1.55, 7.08, 9.66], [1.42, 3.24, 9.62], [2.93, 5.31, 11.06], [0.0, 5.11, 10.8], [0.0, 3.06, 10.88], [2.93, 7.27, 11.15], [2.94, 0.91, 11.18], [0.0, 1.13, 11.2], [5.87, 6.18, 12.51], [2.94, 4.06, 12.59], [4.39, 1.07, 12.54], [1.48, 1.07, 12.54], [1.31, 3.02, 12.52], [1.57, 7.36, 12.55], [4.56, 3.02, 12.52], [4.3, 7.36, 12.55], [0.0, 1.13, 13.87], [2.94, 0.95, 13.87], [2.94, 7.26, 14.0], [0.0, 3.11, 14.0], [0.0, 5.1, 14.13], [2.94, 5.28, 14.13], [2.94, 2.08, 15.47], [0.0, 0.0, 15.47], [1.47, 5.19, 15.47], [4.4, 5.19, 15.47], [4.27, 7.17, 15.47], [4.53, 3.2, 15.47], [1.6, 7.17, 15.47], [1.34, 3.2, 15.47], [2.94, 5.28, 16.81], [0.0, 5.1, 16.81], [0.0, 3.11, 16.94], [2.94, 7.26, 16.94], [2.94, 0.95, 17.06], [0.0, 1.13, 17.06], [0.0, 6.23, 18.4], [2.94, 4.15, 18.4], [4.4, 1.04, 18.4], [1.47, 1.04, 18.4], [1.34, 3.02, 18.4], [1.6, 7.36, 18.4], [4.53, 3.02, 18.4], [4.27, 7.36, 18.4], [0.0, 1.13, 19.74], [2.94, 0.95, 19.74], [2.94, 7.26, 19.87], [0.0, 3.11, 19.87], [0.0, 5.1, 20.0], [2.94, 5.28, 20.0], [2.94, 2.08, 21.34], [0.0, 0.0, 21.34], [1.47, 5.19, 21.34], [4.4, 5.19, 21.34], [4.27, 7.17, 21.34], [4.53, 3.2, 21.34], [1.6, 7.17, 21.34], [1.34, 3.2, 21.34], [2.94, 5.28, 22.68], [0.0, 5.1, 22.68], [0.0, 3.11, 22.81], [2.94, 7.26, 22.81], [2.94, 0.95, 22.94], [0.0, 1.13, 22.94], [0.0, 6.2, 24.29], [2.94, 4.11, 24.26], [4.41, 1.03, 24.28], [1.47, 1.03, 24.27], [1.33, 3.01, 24.26], [1.59, 7.35, 24.26], [4.55, 3.01, 24.27], [4.28, 7.35, 24.26], [0.01, 1.09, 25.66], [2.94, 0.92, 25.58], [2.94, 7.26, 25.69], [0.01, 3.09, 25.79], [0.03, 5.1, 25.93], [2.93, 5.29, 25.86], [2.93, 2.11, 27.17], [0.03, 8.2, 27.23], [1.54, 5.1, 27.22], [4.36, 5.1, 27.15], [4.27, 7.16, 27.13], [4.45, 3.24, 27.05], [1.65, 7.16, 27.18], [1.44, 3.25, 27.05], [2.99, 5.38, 28.55], [3.01, 7.43, 28.53], [2.92, 0.97, 28.68], [4.45, 5.58, 51.76], [5.78, 7.66, 52.52], [1.05, 7.66, 50.11], [2.6, 5.59, 49.97], [4.03, 5.58, 47.77], [5.57, 7.66, 47.83], [1.06, 7.65, 45.59], [2.6, 5.58, 45.59], [4.0, 1.43, 43.37], [5.54, 7.65, 43.37], [1.06, 7.65, 41.16], [2.6, 1.43, 41.16], [4.0, 5.58, 38.94], [5.54, 7.65, 38.94], [1.06, 7.65, 36.73], [2.6, 5.58, 36.73], [4.04, 5.58, 34.55], [5.58, 7.66, 34.47], [1.04, 7.73, 32.17], [2.55, 5.62, 32.41], [4.19, 5.37, 30.44], [5.61, 7.63, 29.84], [4.45, 1.43, 51.76], [5.78, 3.51, 52.52], [1.05, 3.51, 50.11], [2.6, 1.43, 49.97], [4.03, 1.43, 47.77], [5.57, 3.51, 47.83], [1.06, 3.5, 45.59], [2.6, 1.43, 45.59], [4.0, 5.58, 43.37], [5.54, 3.5, 43.37], [1.06, 3.5, 41.16], [2.6, 5.58, 41.16], [4.0, 1.43, 38.94], [5.54, 3.5, 38.94], [1.06, 3.5, 36.73], [2.6, 1.43, 36.73], [3.99, 1.41, 34.52], [5.55, 3.48, 34.49], [1.03, 3.53, 32.22], [2.64, 1.48, 32.29], [4.26, 1.58, 30.23], [0.01, 3.58, 29.78]], "largest_force_eV_per_A": 0.073}, "notes_on_the_results": {"warnings": ["Alone, the slab of CoCr₂O₄ has states deep in its gap, as a face that isn't fully reconstructed does. Its bare levels, the dipole and the work may therefore be far from a real surface's, and so may the line-up where the crystals hardly bond.", "r²SCAN all but closes InAs's gap, so its edges are less sure."]}, "run_times": ["structure search with the learned potential PET-MAD and D3 (142 atoms): 291 s on 16 vCPUs (AMD EPYC).", "r²SCAN+rVV10 potentials and edges of a bulk crystal in our DFT code, 2 runs (2 to 14 atoms): 4 to 11 s each on 16 vCPUs (AMD EPYC).", "HSE06 band edges of a bulk crystal in our DFT code, 2 runs (2 to 14 atoms): 6 to 33 s each on 16 vCPUs (AMD EPYC).", "r²SCAN+rVV10 relaxation of a slab in our DFT code, 5 runs (44 to 142 atoms): 102 to 4,685 s each on 16 vCPUs (AMD EPYC, Intel Xeon).", "r²SCAN+rVV10 single point of a slab in our DFT code (142 atoms): 1,013 s on 60 vCPUs (AMD EPYC).", "r²SCAN+rVV10 single point of a slab in our DFT code, 2 runs (44 to 98 atoms): 60 to 505 s each on 16 vCPUs (AMD EPYC)."]}